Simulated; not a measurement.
{"material": "Pbcn BiVO₄(010) on F-43m BeS(110)", "family": "junctions of semiconductors and insulators", "design": {"substrate": "BeS", "film": "BiVO4 Pbcn", "fit": 1}, "method": "One abrupt interface between two stoichiometric slabs in vacuum, at 0 K, with the film strained to the substrate. Indices are on the axes of each space group's standard setting. Each crystal was relaxed beforehand in r²SCAN+rVV10 in VASP. The learned potential PET-MAD ranked its faces and endings, and with D3 chose the arrangement, and but for magnetic metals and some other magnets set the film's thinning and inner displacements and each slab's far face, which DFT holds as they are. r²SCAN+rVV10 in our DFT code (PAW, 480 eV, dipole correction) relaxed up to 6 Å on each side of the interface, and the same atoms of each slab alone, for up to three pairs of endings. The values are those of the pair with the highest work of separation less the cost of its two cuts, which is the potential's less what the bare slabs gain in DFT. Band edges are those of the unstrained bulk crystals in HSE06, plus any spin–orbit shift from r²SCAN in VASP, lined up by the atoms' potentials in each slab's middle, and followed to the interface along any field there.", "check_against_measurements": {"summary": "The valence offsets were compared with published measurements on 103 pairs, whatever face was measured, and the conduction offsets on 40, many of them derived from measured gaps. They were 0.91 and 0.93 eV off (root mean square). Half of the valence offsets were within 0.38 eV, but 19 missed by over 1 eV, and the worst by 3.9 eV. Sorted afterwards, those with a face that is said to be made neutral by a partly filled plane, or with a warning of a field, did no better than predicting no change, and those with a gap of over 6 eV were about 1.2 eV off. The work and the dipole are unchecked. About a fifth of the library was added after this comparison: most of its magnets, ordered alloys and semimetals, every crystal of over 24 atoms, and those with Pr, Nd or a noble gas.", "properties": {"valence offset": {"bar": "missed, with a mean error in a change of 0.92 eV, against a bar of 0.35 and 1.76 for predicting no change", "least_change_taken_as_resolved": "0.95 eV"}, "conduction offset": {"bar": "missed, with a mean error in a change of 0.70 eV, against a bar of 0.35 and 1.42 for predicting no change", "least_change_taken_as_resolved": "0.95 eV"}}}, "warnings": ["Nothing tests how far the two crystals would react in time, or whether this interface could be grown. Other faces, endings or oxygen contents can give very different values."], "caution": "Some of these results are doubtful; see the notes after them.", "substrate": {"formula": "BeS", "space_group": "F-43m", "lattice_lengths_A": [4.865, 4.865, 4.865], "face": "(110)", "cells_in_the_ending": 1, "outer_planes_before_relaxing": "BeS, BeS at 1.7 Å", "on_the_relaxed_bare_face": "each element's outermost atom lies at a depth of 0.0 Å for S and 0.5 Å for Be", "hse06_gap_eV": 4.08, "r2scan_rvv10_gap_without_spin_orbit_coupling_eV": 3.53, "spin_orbit_coupling_included": false, "bare_ionisation_energy_eV": 7.18, "bare_electron_affinity_eV": 3.1}, "film": {"formula": "BiVO4", "space_group": "Pbcn", "lattice_lengths_A": [5.014, 11.925, 5.257], "face": "(010)", "cells_in_the_ending": 1, "outer_planes_before_relaxing": "O₂, BiV at 1.0 Å, O₂ at 1.9 Å, O₂ at 2.7 Å", "on_the_relaxed_bare_face": "each element's outermost atom lies at a depth of 0.0 Å for O, 1.0 Å for V and 1.0 Å for Bi", "note": "The lattice lengths are the unstrained crystal's, and the bare levels the strained film's.", "hse06_gap_eV": 3.55, "r2scan_rvv10_gap_without_spin_orbit_coupling_eV": 2.7, "spin_orbit_coupling_included": true, "bare_ionisation_energy_eV": 8.18, "bare_electron_affinity_eV": 4.63}, "fit": "2 cells of BiVO₄(010) on 3 of BeS(110), with [100] along [001], in 50.2 Å² and 162 atoms; the film is strained by −1.8% and −3.0% in the plane and +2.2% along its normal", "values": {"valence_offset_eV": -1.66, "conduction_offset_eV": -2.19, "work_of_separation_J_per_m2": 0.85, "shortest_distance_across_A": 1.61, "interface_dipole_eV": -0.66, "alignment": "staggered (type II), with the lower conduction edge in BiVO₄ and the higher valence edge in BeS"}, "standard_errors": {}, "definitions": {"valence_offset_eV": "The film's valence edge less the substrate's.", "conduction_offset_eV": "The film's conduction edge less the substrate's.", "work_of_separation_J_per_m2": "The energy to part the interface into two relaxed slabs, with the film still strained.", "shortest_distance_across_A": "The shortest distance between an atom of the substrate and one of the film.", "interface_dipole_eV": "How far joining raises the film's levels against the substrate's, from where a common vacuum level puts them."}, "search": ["the learned potential PET-MAD, with D3's dispersion, relaxed 32 placings, and has a work of separation of 0.93 J/m² for this one", "BeS ends, before relaxing and in one cell of its face, in BeS, BeS at 1.7 Å", "BiVO₄ ends, before relaxing and in one cell of its face, in O₂, BiV at 1.0 Å, O₂ at 1.9 Å, O₂ at 2.7 Å"], "other_endings": [], "bonding": "shortest distance across 1.61 Å (O–Be, the film's atom first); contacts within 1.17 times their covalent radii and 0.7 Å of both atoms' shortest: O–Be 6.0 per nm² at 1.61–1.65 Å, Bi–S 4.0 per nm² at 2.72–2.78 Å", "structure": {"cell_A": [[0.0, 4.865, 0.0], [-10.32, 0.0, 0.0], [0.0, 0.0, 56.0]], "symbols": "Be S Be S Be S Be S Be S Be S Be S Be S Be S Be S Be S Be S Be S Be S Be S Be S Be S Be S Be S Be S Be S Be S Be S Be S Be S Be S Be S Be S Be S Be S Be S Be S Be S O O Bi V O O O O V Bi O O O O Bi V O O O O V Bi O O O O Bi V O O O O V Bi O O O O Bi V O O O O V Bi O O O O Bi V O O O O V Bi O O O O Bi V O O O O V Bi O O O O Bi V O O O O V Bi O O O O Bi V O O O O V Bi O O", "substrate_atoms": 66, "positions_from_the_learned_potential_A": [[-6.88, 4.53, 7.59], [-5.16, 3.59, 7.1], [-5.16, 2.43, 8.85], [-6.88, 1.22, 8.91], [-6.88, 4.86, 10.64], [-5.16, 3.64, 10.61], [-5.16, 2.43, 12.33], [-6.88, 1.22, 12.33], [-6.88, 0.0, 14.05], [-5.16, 3.65, 14.05], [-5.16, 2.43, 15.77], [-6.88, 1.22, 15.77], [-6.88, 0.0, 17.49], [-5.16, 3.65, 17.49], [-5.16, 2.43, 19.21], [-6.88, 1.22, 19.21], [-6.89, 0.01, 20.95], [-5.17, 3.66, 20.89], [-5.14, 2.43, 22.59], [-6.86, 1.27, 22.64], [-6.64, 0.1, 24.37], [-5.14, 3.54, 24.32], [-3.44, 4.53, 7.59], [-1.72, 3.59, 7.1], [-1.72, 2.43, 8.85], [-3.44, 1.22, 8.91], [-3.44, 4.86, 10.64], [-1.72, 3.64, 10.61], [-1.72, 2.43, 12.33], [-3.44, 1.22, 12.33], [-3.44, 0.0, 14.05], [-1.72, 3.65, 14.05], [-1.72, 2.43, 15.77], [-3.44, 1.22, 15.77], [-3.44, 0.0, 17.49], [-1.72, 3.65, 17.49], [-1.72, 2.43, 19.21], [-3.44, 1.22, 19.21], [-3.44, 4.83, 20.89], [-1.7, 3.65, 20.89], [-1.75, 2.35, 22.55], [-3.47, 1.19, 22.54], [-3.5, 0.01, 24.27], [-1.84, 3.57, 24.16], [-0.0, 4.53, 7.59], [-8.6, 3.59, 7.1], [-8.6, 2.43, 8.85], [-10.32, 1.22, 8.91], [-10.32, 4.86, 10.64], [-8.6, 3.64, 10.61], [-8.6, 2.43, 12.33], [0.0, 1.22, 12.33], [-10.32, 0.0, 14.05], [-8.6, 3.65, 14.05], [-8.6, 2.43, 15.77], [-10.32, 1.22, 15.77], [-10.32, 0.0, 17.49], [-8.6, 3.65, 17.49], [-8.6, 2.43, 19.21], [-10.32, 1.22, 19.21], [-10.3, 0.01, 20.98], [-8.6, 3.64, 20.95], [-8.58, 2.47, 22.72], [-10.32, 1.22, 22.74], [-0.15, 4.71, 24.45], [-8.51, 3.83, 24.34], [-2.81, 3.81, 48.89], [-0.55, 2.33, 48.9], [-9.41, 0.66, 47.94], [-1.68, 3.08, 47.93], [-0.81, 4.34, 47.01], [-2.54, 1.84, 46.99], [-10.25, 1.81, 46.13], [-8.57, 4.36, 46.12], [-9.41, 3.08, 45.26], [-1.67, 0.65, 45.13], [-8.3, 2.37, 44.22], [-0.2, 3.79, 44.22], [-0.58, 1.39, 42.83], [-2.77, 4.77, 42.83], [-9.42, 3.08, 41.95], [-1.67, 0.65, 41.77], [-2.52, 1.89, 40.88], [-0.83, 4.27, 40.89], [-8.57, 4.26, 40.05], [-10.26, 1.89, 40.06], [-9.41, 0.65, 39.17], [-1.68, 3.08, 39.0], [-0.19, 4.77, 38.12], [-8.32, 1.39, 38.12], [-2.75, 3.78, 36.73], [-0.59, 2.37, 36.72], [-9.41, 0.65, 35.84], [-1.67, 3.08, 35.65], [-0.79, 4.33, 34.78], [-2.56, 1.84, 34.77], [-10.3, 1.84, 33.98], [-8.53, 4.33, 33.97], [-9.41, 3.08, 33.1], [-1.67, 0.65, 32.91], [-8.33, 2.37, 32.02], [-0.17, 3.78, 32.02], [-0.53, 1.34, 30.72], [-2.74, 4.78, 30.6], [-9.4, 3.15, 29.8], [-1.66, 0.76, 29.62], [-2.61, 2.07, 28.96], [-0.9, 4.37, 28.63], [-8.72, 4.24, 27.8], [-0.13, 1.9, 28.14], [-9.71, 0.67, 27.16], [-1.93, 3.18, 26.94], [-0.58, 0.13, 26.01], [-8.75, 1.51, 26.13], [-7.97, 3.81, 48.89], [-5.71, 2.33, 48.9], [-4.25, 0.66, 47.94], [-6.84, 3.08, 47.93], [-5.97, 4.34, 47.01], [-7.7, 1.84, 46.99], [-5.09, 1.81, 46.13], [-3.41, 4.36, 46.12], [-4.25, 3.08, 45.26], [-6.83, 0.65, 45.13], [-3.14, 2.37, 44.22], [-5.36, 3.79, 44.22], [-5.74, 1.39, 42.83], [-7.93, 4.77, 42.83], [-4.26, 3.08, 41.95], [-6.83, 0.65, 41.77], [-7.68, 1.89, 40.88], [-5.99, 4.27, 40.89], [-3.41, 4.26, 40.05], [-5.1, 1.89, 40.06], [-4.25, 0.65, 39.17], [-6.84, 3.08, 39.0], [-5.35, 4.77, 38.12], [-3.16, 1.39, 38.12], [-7.91, 3.78, 36.73], [-5.75, 2.37, 36.72], [-4.25, 0.65, 35.84], [-6.83, 3.08, 35.65], [-5.95, 4.33, 34.78], [-7.72, 1.84, 34.77], [-5.14, 1.84, 33.98], [-3.37, 4.33, 33.97], [-4.25, 3.08, 33.1], [-6.83, 0.65, 32.91], [-3.17, 2.37, 32.02], [-5.33, 3.78, 32.02], [-5.62, 1.35, 30.46], [-7.82, 4.72, 30.54], [-4.31, 3.26, 29.74], [-6.81, 0.7, 29.48], [-7.71, 1.99, 28.75], [-6.01, 4.51, 28.36], [-3.58, 4.37, 27.72], [-4.89, 2.04, 27.66], [-4.72, 0.63, 26.8], [-7.15, 2.99, 26.54], [-6.28, 0.66, 25.86], [-3.57, 0.93, 25.58]], "relaxed_positions_A": [[-6.88, 4.53, 7.59], [-5.16, 3.59, 7.1], [-5.16, 2.43, 8.85], [-6.88, 1.22, 8.91], [-6.88, 4.86, 10.64], [-5.16, 3.64, 10.61], [-5.16, 2.43, 12.33], [-6.88, 1.22, 12.33], [-6.88, 0.0, 14.05], [-5.16, 3.65, 14.05], [-5.16, 2.43, 15.77], [-6.88, 1.22, 15.77], [-6.88, 0.0, 17.49], [-5.16, 3.65, 17.49], [-5.16, 2.43, 19.21], [-6.88, 1.22, 19.21], [-6.89, 0.01, 20.94], [-5.17, 3.66, 20.9], [-5.15, 2.44, 22.59], [-6.86, 1.27, 22.66], [-6.66, 0.13, 24.38], [-5.15, 3.56, 24.34], [-3.44, 4.53, 7.59], [-1.72, 3.59, 7.1], [-1.72, 2.43, 8.85], [-3.44, 1.22, 8.91], [-3.44, 4.86, 10.64], [-1.72, 3.64, 10.61], [-1.72, 2.43, 12.33], [-3.44, 1.22, 12.33], [-3.44, 0.0, 14.05], [-1.72, 3.65, 14.05], [-1.72, 2.43, 15.77], [-3.44, 1.22, 15.77], [-3.44, 0.0, 17.49], [-1.72, 3.65, 17.49], [-1.72, 2.43, 19.21], [-3.44, 1.22, 19.21], [-3.45, 4.83, 20.88], [-1.71, 3.65, 20.9], [-1.76, 2.35, 22.55], [-3.48, 1.19, 22.55], [-3.5, 0.04, 24.28], [-1.86, 3.58, 24.18], [-0.0, 4.53, 7.59], [-8.6, 3.59, 7.1], [-8.6, 2.43, 8.85], [-10.32, 1.22, 8.91], [-10.32, 4.86, 10.64], [-8.6, 3.64, 10.61], [-8.6, 2.43, 12.33], [0.0, 1.22, 12.33], [-10.32, 0.0, 14.05], [-8.6, 3.65, 14.05], [-8.6, 2.43, 15.77], [-10.32, 1.22, 15.77], [-10.32, 0.0, 17.49], [-8.6, 3.65, 17.49], [-8.6, 2.43, 19.21], [-10.32, 1.22, 19.21], [-10.31, 0.02, 20.97], [-8.61, 3.65, 20.96], [-8.59, 2.47, 22.73], [-10.32, 1.22, 22.76], [-0.18, 4.74, 24.47], [-8.52, 3.84, 24.37], [-2.81, 3.8, 48.9], [-0.55, 2.31, 48.9], [-9.41, 0.64, 47.94], [-1.67, 3.06, 47.94], [-0.8, 4.32, 47.01], [-2.53, 1.82, 46.99], [-10.25, 1.8, 46.13], [-8.57, 4.34, 46.13], [-9.4, 3.06, 45.26], [-1.67, 0.64, 45.13], [-8.3, 2.35, 44.23], [-0.19, 3.77, 44.23], [-0.58, 1.38, 42.84], [-2.76, 4.75, 42.84], [-9.41, 3.06, 41.95], [-1.67, 0.63, 41.78], [-2.52, 1.87, 40.89], [-0.82, 4.25, 40.9], [-8.56, 4.25, 40.06], [-10.26, 1.87, 40.07], [-9.41, 0.63, 39.18], [-1.67, 3.06, 39.0], [-0.18, 4.75, 38.12], [-8.32, 1.38, 38.12], [-2.75, 3.77, 36.73], [-0.58, 2.35, 36.73], [-9.41, 0.63, 35.85], [-1.67, 3.06, 35.65], [-0.79, 4.32, 34.79], [-2.56, 1.82, 34.78], [-10.29, 1.82, 33.99], [-8.53, 4.31, 33.97], [-9.41, 3.06, 33.11], [-1.67, 0.63, 32.92], [-8.33, 2.35, 32.03], [-0.17, 3.77, 32.03], [-0.51, 1.32, 30.76], [-2.71, 4.76, 30.61], [-9.36, 3.15, 29.79], [-1.62, 0.75, 29.64], [-2.57, 2.06, 28.97], [-0.89, 4.36, 28.62], [-8.71, 4.23, 27.82], [-0.09, 1.87, 28.21], [-9.72, 0.65, 27.19], [-1.9, 3.16, 26.93], [-0.61, 0.14, 26.03], [-8.77, 1.52, 26.17], [-7.97, 3.8, 48.9], [-5.71, 2.31, 48.9], [-4.25, 0.64, 47.94], [-6.83, 3.06, 47.94], [-5.96, 4.32, 47.01], [-7.69, 1.82, 46.99], [-5.09, 1.8, 46.13], [-3.41, 4.34, 46.13], [-4.24, 3.06, 45.26], [-6.83, 0.64, 45.13], [-3.14, 2.35, 44.23], [-5.35, 3.77, 44.23], [-5.74, 1.38, 42.84], [-7.92, 4.75, 42.84], [-4.25, 3.06, 41.95], [-6.83, 0.63, 41.78], [-7.68, 1.87, 40.89], [-5.98, 4.25, 40.9], [-3.4, 4.25, 40.06], [-5.1, 1.87, 40.07], [-4.25, 0.63, 39.18], [-6.83, 3.06, 39.0], [-5.34, 4.75, 38.12], [-3.16, 1.38, 38.12], [-7.91, 3.77, 36.73], [-5.74, 2.35, 36.73], [-4.25, 0.63, 35.85], [-6.83, 3.06, 35.65], [-5.95, 4.32, 34.79], [-7.71, 1.82, 34.78], [-5.13, 1.82, 33.99], [-3.37, 4.31, 33.97], [-4.25, 3.06, 33.11], [-6.83, 0.63, 32.92], [-3.17, 2.35, 32.03], [-5.33, 3.77, 32.03], [-5.57, 1.33, 30.5], [-7.78, 4.72, 30.57], [-4.28, 3.24, 29.72], [-6.76, 0.69, 29.5], [-7.66, 2.0, 28.79], [-5.98, 4.5, 28.36], [-3.56, 4.33, 27.69], [-4.89, 2.01, 27.7], [-4.72, 0.63, 26.81], [-7.13, 2.95, 26.53], [-6.28, 0.71, 25.87], [-3.58, 0.96, 25.59]], "largest_force_eV_per_A": 0.063}, "notes_on_the_results": {"known_limit": "Our DFT code often warns that a k-mesh, which is shifted off Γ, lacks the crystal's symmetry. For 107 bulk crystals with that warning, the HSE06 gaps were within 0.1 eV of VASP's. Its effect on the slabs is untested. Pbcn BiVO₄'s gap here, which adds spin–orbit shifts from r²SCAN in VASP to HSE06's edges at a set of k-points, is probably wider than HSE06's own. ", "warnings": ["The joined cell has rearranged, moving an atom of O in BiVO₄ by 1.2 Å, and another search could end elsewhere."]}, "run_times": ["structure search with the learned potential PET-MAD and D3 (162 atoms): 371 s on 16 vCPUs (AMD EPYC).", "r²SCAN+rVV10 potentials and edges of a bulk crystal in our DFT code, 2 runs (2 to 24 atoms): 4 to 9 s each on 16 vCPUs (AMD EPYC).", "HSE06 band edges of a bulk crystal in our DFT code (2 atoms): 6 s on 16 vCPUs (AMD EPYC).", "HSE06 band edges of a bulk crystal in our DFT code (24 atoms): 12 s on 60 vCPUs (AMD EPYC).", "r²SCAN+rVV10 relaxation of a slab in our DFT code, 3 runs (66 to 162 atoms): 29 to 541 s each on 16 vCPUs (AMD EPYC, Intel Xeon).", "r²SCAN+rVV10 single point of a slab in our DFT code, 3 runs (66 to 162 atoms): 35 to 181 s each on 16 vCPUs (AMD EPYC, Intel Xeon)."]}